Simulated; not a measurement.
{"formula": "Th3Pt4Al4", "space_group": "Immm", "property": "plasma frequency and Fermi velocity", "method": {"name": "r²SCAN", "program": "The DFT code and BoltzTraP2 26.3.1", "known_error": "In our tests on 28 metals, its plasma frequencies missed the measured ones by 13% in the median and were mostly too high, most of all in the magnets Fe and FeSn, at 1.7 and 2.6 times the measured."}, "notes": ["BoltzTraP2 interpolated the bands from 1151 irreducible k-points. The sums over the Fermi surface are at 300 K, without spin–orbit coupling. The plasma frequency is Drude's, unscreened. All electrons are taken to have one mean free path λ, which isn't calculated. Correlations that make electrons heavier are left out."], "values": {"plasma_frequency_eV": 3.49, "rms_fermi_velocity_1e5_m_per_s": 3.99, "resistivity_times_mean_free_path_1e-16_ohm_m2": 17.2, "lowest_plasma_frequency_eV": 3.04, "highest_plasma_frequency_eV": 4.17, "resistivity_times_mean_free_path_along_best_axis_1e-16_ohm_m2": 12.5, "resistivity_times_mean_free_path_along_worst_axis_1e-16_ohm_m2": 21.9}, "structure": {"cell": {"a": 4.206, "b": 7.276, "c": 14.424}, "sites": [["Th", "2a", 0, 0, 0], ["Th", "4j", 0.5, 0, 0.3804], ["Pt", "4h", 0, 0.2104, 0.5], ["Pt", "4i", 0, 0, 0.2194], ["Al", "8l", 0, 0.3074, 0.3221]], "relaxed_in": "r²SCAN", "starting_structure": "a guess, made by putting other elements into another crystal's structure, and relaxing or resizing it with learned potentials"}, "ground_state": {"method": "r²SCAN", "program": "dft", "energy_above_hull_meV_per_atom": 0, "magnetic_order": "none"}, "notes_on_the_results": {"notes": ["The plasma frequency is 4.17 eV along a, 3.14 along c and 3.04 along b, with a root mean square of 3.49. On their own k-mesh, these sums have 0.59 states per eV and atom at the Fermi level.", "The resistivity times λ is 12.5 × 10⁻¹⁶ Ω m² along a, 20.8 along c and 21.9 along b, with a harmonic mean of 17.2."]}, "run_times": {"this_property": ["r²SCAN single point with band energies, 7 runs (11 atoms, 192 k-points): from 5 s (bands at 77 k-points) to 23 s (bands at 1,151 k-points) on 16 vCPUs (AMD EPYC), summing to 93 s.", "BoltzTraP2, band interpolation and Boltzmann transport, 4 runs (11 atoms): from 3 s (7 bands, 171 irreducible k-points) to 9 s (7 bands, 1,151 irreducible k-points) on 4 vCPUs (Intel Xeon), summing to 21 s.", "Together these used 26 vCPU-minutes."]}}